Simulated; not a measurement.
{"formula": "Fr2CuSb", "space_group": "Cmcm", "property": "relaxed structure and formation energy", "method": {"name": "r²SCAN+rVV10", "program": "dft", "known_error": "On compounds with a large volume per atom in our tests, it missed measured formation enthalpies by 0.06 eV per atom and volumes by 1.7% on average."}, "notes": ["A learned potential took the relaxation's first steps, and DFT finished it. No distortion of lower symmetry was looked for, except any that an order of spins or orbitals brings, so the crystal may be unstable against one.", "The values with spin–orbit coupling rest on a further run, with no atom moved. All the others leave it out.", "The hull is built from a list of measured and predicted phases of these elements, in the same method. Most of those were relaxed by a learned potential and then loosely by DFT, which in a few left the potential's cell as it was.", "Our list of phases has no other structure of this formula, so none was compared.", "Nearly all the compounds of Fr from which the hull is built are copies of like elements' compounds, so a missing competing phase is likelier than usual.", "Francium has no stable isotope, so this crystal is radioactive.", "Without spin–orbit coupling, a narrow gap in r²SCAN+rVV10 of a compound of Sb, Te, Hg or Tl can be too wide as well as too narrow."], "values": {"formation_energy_eV_per_atom": -0.363, "energy_above_hull_meV_per_atom": 33, "band_gap_eV": 1.14, "gap_is_direct": true, "least_direct_gap_eV": 1.14, "density_g_per_cm3": 6.43, "volume_Å3_per_atom": 40.79, "magnetic_order": "none", "formation_energy_with_spin_orbit_eV_per_atom": -0.37, "band_gap_with_spin_orbit_eV": 1.15, "least_direct_gap_with_spin_orbit_eV": 1.15, "dimensions_of_bonding": 3, "is_polar": false, "nearest_neighbours_Å": {"Cu–Sb": 2.49, "Fr–Cu": 3.64}, "neighbours": {"Fr": "2 Cu at 3.64 Å, 7 Fr at 3.95 to 4.46 Å and 4 Sb (2 at 4.02 and 2 at 4.10 Å) [1 more Sb at 4.71 Å]", "Cu": "2 Sb at 2.49 Å (180° apart), 2 Cu at 3.51 Å and 4 Fr at 3.64 Å", "Sb": "2 Cu at 2.49 Å (90° apart) and 8 Fr (4 at 4.02 and 4 at 4.10 Å) [2 more Fr at 4.71 Å]"}, "lowest_mixture_of_other_formulas": [{"formula": "Fr2Sb", "space_group": "Pnma", "share_of_atoms": 0.75, "formation_energy_eV_per_atom": -0.528, "structure_is_by_analogy": true}, {"formula": "Cu", "share_of_atoms": 0.25}], "energy_above_that_mixture_meV_per_atom": 33}, "structure": {"cell": {"a": 11.959, "b": 7.772, "c": 7.022}, "sites": [["Fr", "8g", 0.165, 0.3231, 0.25], ["Cu", "4a", 0, 0, 0], ["Sb", "4c", 0, 0.7733, 0.25]], "relaxed_in": "r²SCAN+rVV10", "before_relaxation": {"source": "a guess, made by putting other elements into a structure that a learned potential had relaxed, and scaling its cell", "space_group": "Cmcm", "cell": {"a": 11.883, "b": 8.055, "c": 6.964}, "sites": [["Fr", "8g", 0.1644, 0.3326, 0.25], ["Cu", "4a", 0, 0, 0], ["Sb", "4c", 0, 0.7721, 0.25]]}}, "notes_on_the_results": {"notes": ["The formation energy is relative to bcc Fr (a calculated form, as the solid has never been made), fcc Cu and rhombohedral Sb.", "The relaxed crystal is itself among the listed phases, one built by analogy.", "No moments survive from a start with parallel spins.", "The band gap is direct, at Γ."]}, "run_times": {"relaxation_and_ground_state": ["The learned potential PET-MAD, first guess at the structure, which DFT may not use (8 atoms): 14 s on 4 vCPUs (AMD EPYC).", "r²SCAN+rVV10 single point, 2 runs (8 atoms): 40 s (3×3×3 k-mesh) and 84 s (36 k-points, spin-polarised) on 4 vCPUs (Intel Xeon).", "r²SCAN+rVV10 relaxation (8 atoms, 36 k-points, 8 steps): 5.5 min on 4 vCPUs (Intel Xeon).", "r²SCAN+rVV10 relaxation (8 atoms, 128 k-points, 3 steps): 62 s on 16 vCPUs (Intel Xeon).", "r²SCAN+rVV10 single point with band energies (8 atoms, 36 k-points, bands at 55 k-points): 23 s on 16 vCPUs (Intel Xeon).", "r²SCAN+rVV10 single point with band energies (8 atoms, 36 k-points, bands at 14 k-points): 39 s on 4 vCPUs (Intel Xeon).", "r²SCAN+rVV10+SOC single point with band energies (8 atoms, 3×3×3 k-mesh, bands at 10 k-points): 75 s on 16 vCPUs (Intel Xeon).", "Together these used 77 vCPU-minutes."]}}